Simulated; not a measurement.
{"formula": "RbLiSi2O5", "space_group": "P2_1", "property": "effective masses", "method": {"name": "r²SCAN without spin–orbit coupling or phonons, as the bare bands' conductivity masses, averaged over each edge's carriers at 300 K", "program": "The DFT code and BoltzTraP2 26.3.1", "known_error": "We have no test on bands as narrow as its holes', whose masses depend strongly on the functional, and whose real carriers often hop as small polarons, while in our tests the electrons' masses of 12 semiconductors were 8% off HSE06's."}, "notes": ["A carrier's mass is the harmonic mean over directions.", "The distance to the next band is the least at one k-point, among the states within 0.1 eV of the edge.", "Coordinates of k are in the reciprocal axes of the conventional cell.", "The remaining notes are on the crystal's structure and ground state.", "The gap in r²SCAN is typically 20 to 30% too narrow, by our tests."], "structure": {"cell": {"a": 6.086, "b": 4.861, "c": 8.263, "beta": 94.45}, "sites": [["Rb", "2a", 0.0382, 0, 0.1834], ["Li", "2a", 0.1293, 0.9947, 0.5908], ["Si", "2a", 0.3702, 0.4743, 0.4356], ["Si", "2a", 0.4445, 0.0515, 0.8915], ["O", "2a", 0.1492, 0.3481, 0.4895], ["O", "2a", 0.2009, 0.9946, 0.8205], ["O", "2a", 0.3675, 0.4887, 0.2373], ["O", "2a", 0.4086, 0.7948, 0.5002], ["O", "2a", 0.48, 0.3759, 0.944]], "relaxed_in": "r²SCAN", "starting_structure": "a guess, made by putting other elements into another crystal's structure, and relaxing or resizing it with learned potentials"}, "values": {"electron_mass_mₑ": 0.49, "electron_masses_by_direction_mₑ": {"at 2° from c": 0.47, "along b": 0.49, "at 2° from the normal to the bc plane": 0.51}, "electron_density_of_states_mass_mₑ": 0.48, "effective_density_of_conduction_states_at_300_K_per_cm3": 8.5e+18, "conduction_bottom_at": "Γ", "distance_to_the_next_conduction_band_eV": 2.24, "hole_mass_mₑ": 22, "hole_masses_by_direction_mₑ": {"along b": 16, "at 12° from [101]": 19, "at 22° from a": 43}, "hole_density_of_states_mass_mₑ": 22, "effective_density_of_valence_states_at_300_K_per_cm3": 2.7e+21, "valence_top_at": "zone-boundary point k = (0.5, 0, −0.5)", "distance_to_the_next_valence_band_eV": 0.0}, "ground_state": {"method": "r²SCAN", "program": "dft", "energy_above_hull_meV_per_atom": 0, "magnetic_order": "none"}, "run_times": {"this_property": ["r²SCAN single point with band energies, 5 runs (18 atoms, 36 k-points): from 12 s (bands at 320 k-points) to 20 s (bands at 237 k-points) on 16 vCPUs, summing to 77 s.", "r²SCAN single point with band energies (18 atoms, 36 k-points, bands at 5 k-points): 15 s on 4 vCPUs (Intel Xeon).", "BoltzTraP2, band interpolation and Boltzmann transport (18 atoms, 6 bands, 526 irreducible k-points): 23 s on 4 vCPUs (AMD EPYC).", "Together these used 23 vCPU-minutes."]}}